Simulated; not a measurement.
{"material": "R-3m Sb(0001) on Pnna GeAsSe(001)", "family": "metals on semiconductors and insulators", "design": {"substrate": "GeAsSe", "film": "Sb", "fit": 1}, "method": "One abrupt interface between two stoichiometric slabs in vacuum, at 0 K, with the film strained to the substrate. Indices are on the axes of each space group's standard setting. Each crystal was relaxed beforehand in r²SCAN+rVV10 in VASP. The learned potential PET-MAD ranked its faces and endings, and with D3 chose the arrangement, and but for magnetic metals and some other magnets set the film's thinning and inner displacements and each slab's far face, which DFT holds as they are. r²SCAN+rVV10 in our DFT code (PAW, 480 eV, dipole correction) relaxed up to 6 Å on each side of the interface, and the same atoms of each slab alone, for up to three pairs of endings. The values are those of the pair with the highest work of separation less the cost of its two cuts, which is the potential's less what the bare slabs gain in DFT. Band edges are those of the unstrained bulk crystals in HSE06, plus any spin–orbit shift from r²SCAN in VASP, lined up by the atoms' potentials in each slab's middle, and followed to the interface along any field there.", "check_against_measurements": {"summary": "The barriers were compared with published measurements on 249 pairs, whatever face was measured and with a pair's two barriers related by its measured gap, and were 0.45 eV off for electrons and 0.53 for holes (root mean square), with the largest misses on wide gaps. Their differences between two substrates under one metal beat predicting none, though for electrons only narrowly without the gaps of over 5 eV, but those between two metals on one substrate didn't: they were 0.44 eV off against 0.38, though 70% of those measured at 0.2 eV or more had the right sign. The works were compared with those of 62 pairs, mostly from liquid drops on ceramics or glass and then raised by 28% (the median by which the solid metals' calculated surface energies exceed their liquids' measured surface tensions), and were 0.76 J/m² too high on average, most of all on nitrides, SiC and diamond, and their differences were worse than predicting none (1.04 against 0.54 J/m²). The dipole is unchecked. Where two metals' barriers were calculated to differ by 0.65 eV or more, the measured difference was typically a third of that, so a ranking of metals is the calculation's, and may not hold in real contacts. The 25 electron barriers that were calculated at 0.6 eV or less, with 1.5 eV or more for holes, were 0.5 eV too low on average. About a fifth of the library was added after this comparison: most of its magnets, ordered alloys and semimetals, every crystal of over 24 atoms, and those with Pr, Nd or a noble gas. Eleven electron barriers with those metals, seven of them Cr's, were then 0.77 eV off, or 0.43 without Cr on BN, which was 2.2 eV too low. Three more were stopped unfinished.", "properties": {"electron barrier": {"bar": "missed, with an error in a change of substrate of 0.63 eV, against a bar of 0.40 and 1.31 for predicting no change", "least_change_taken_as_resolved": "0.65 eV"}, "hole barrier": {"bar": "missed, with an error in a change of substrate of 0.80 eV, against a bar of 0.40 and 1.71 for predicting no change", "least_change_taken_as_resolved": "0.8 eV"}}, "failed": {"a barrier's change between two metals on one substrate": "an error of 0.44 eV, against a bar of 0.40 and 0.38 for predicting no change", "work of separation": "an error in a change of 1.04 J/m², against a bar of 0.45 and 0.54 for predicting no change"}}, "known_limit": "Against measurements of liquid metals on crystals with a gap, this method's works of separation did worse than predicting no change. They are those of ideal, clean faces, and can be many times the measured ones, above all on diamond, SiC and nitrides.", "warnings": ["Nothing tests how far the two crystals would react in time, or whether this interface could be grown. Other faces, endings or oxygen contents can give very different values."], "caution": "Some of these results are doubtful; see the notes after them.", "substrate": {"formula": "GeAsSe", "space_group": "Pnna", "lattice_lengths_A": [5.091, 10.189, 11.843], "face": "(001)", "cells_in_the_ending": 1, "outer_planes_before_relaxing": "As₂Se₂, Ge₃ at 1.6 Å, Ge at 1.8 Å", "on_the_relaxed_bare_face": "each element's outermost atom lies at a depth of 0.0 Å for Se, 0.3 Å for As and 1.5 Å for Ge", "hse06_gap_eV": 2.28, "r2scan_rvv10_gap_without_spin_orbit_coupling_eV": 1.83, "spin_orbit_coupling_included": true, "bare_ionisation_energy_eV": 6.04, "bare_electron_affinity_eV": 3.76}, "film": {"formula": "Sb", "space_group": "R-3m", "lattice_lengths_A": [4.33, 4.33, 11.337], "face": "(0001)", "cells_in_the_ending": 1, "outer_planes_before_relaxing": "Sb, Sb at 1.5 Å", "note": "The lattice lengths are the unstrained crystal's, and the bare levels the strained film's.", "bare_work_function_eV": 4.15}, "fit": "10 cells of Sb(0001) on 3 of GeAsSe(001), with [41-50] along [110], in 155.6 Å² and 224 atoms; the film is strained by −0.2% and −4.0% in the plane and +2.9% along its normal", "values": {"electron_barrier_eV": 0.47, "hole_barrier_eV": 1.8, "work_of_separation_J_per_m2": 0.26, "shortest_distance_across_A": 3.48, "interface_dipole_eV": -0.09}, "standard_errors": {}, "definitions": {"electron_barrier_eV": "The substrate's conduction edge less the Fermi level.", "hole_barrier_eV": "The Fermi level less the substrate's valence edge.", "work_of_separation_J_per_m2": "The energy to part the interface into two relaxed slabs, with the film still strained.", "shortest_distance_across_A": "The shortest distance between an atom of the substrate and one of the film.", "interface_dipole_eV": "How far joining raises the film's levels against the substrate's, from where a common vacuum level puts them."}, "search": ["the learned potential PET-MAD, with D3's dispersion, relaxed 32 placings, and has a work of separation of 0.32 J/m² for this one", "GeAsSe ends, before relaxing and in one cell of its face, in As₂Se₂, Ge₃ at 1.6 Å, Ge at 1.8 Å", "Sb ends, before relaxing and in one cell of its face, in Sb, Sb at 1.5 Å"], "other_endings": [], "bonding": "shortest distance across 3.48 Å (Sb–Se, the film's atom first); contacts within 1.17 times their covalent radii and 0.7 Å of both atoms' shortest: none", "structure": {"cell_A": [[5.091, 10.189, 0.0], [-10.182, 10.189, 0.0], [0.0, 0.0, 51.2]], "symbols": "Se Se As As Ge Ge Ge Ge As As Se Se Se Se As As Ge Ge Ge Ge As As Se Se Se Se As As Ge Ge Ge Ge As As Se Se Se Se As As Ge Ge Ge Ge As As Se Se Se Se As As Ge Ge Ge Ge As As Se Se Se Se As As Ge Ge Ge Ge As As Se Se Se Se As As Ge Ge Ge Ge As As Se Se Se Se As As Ge Ge Ge Ge As As Se Se Se Se As As Ge Ge Ge Ge As As Se Se Se Se As As Ge Ge Ge Ge As As Se Se Se Se As As Ge Ge Ge Ge As As Se Se Se Se As As Ge Ge Ge Ge As As Se Se Sb Sb Sb Sb Sb Sb Sb Sb Sb Sb Sb Sb Sb Sb Sb Sb Sb Sb Sb Sb Sb Sb Sb Sb Sb Sb Sb Sb Sb Sb Sb Sb Sb Sb Sb Sb Sb Sb Sb Sb Sb Sb Sb Sb Sb Sb Sb Sb Sb Sb Sb Sb Sb Sb Sb Sb Sb Sb Sb Sb Sb Sb Sb Sb Sb Sb Sb Sb Sb Sb Sb Sb Sb Sb Sb Sb Sb Sb Sb Sb", "substrate_atoms": 144, "positions_from_the_learned_potential_A": [[-0.35, 11.77, 6.88], [-7.28, 8.61, 6.88], [-4.69, 16.15, 7.16], [-2.94, 14.42, 7.16], [-1.27, 10.19, 8.37], [-3.57, 17.83, 8.56], [-4.06, 12.75, 8.56], [-1.27, 15.28, 8.76], [-4.69, 19.5, 9.96], [-2.95, 11.07, 9.96], [-0.37, 13.68, 10.24], [-2.17, 16.89, 10.24], [-4.73, 16.88, 12.86], [-2.91, 13.69, 12.86], [-0.4, 11.06, 13.1], [-7.24, 9.32, 13.1], [-3.82, 15.28, 14.35], [-1.5, 12.74, 14.52], [-6.14, 7.64, 14.52], [-3.82, 10.19, 14.7], [-0.4, 14.41, 15.95], [-2.15, 16.16, 15.95], [-4.73, 18.79, 16.18], [-2.91, 11.78, 16.18], [-0.36, 11.78, 18.78], [-7.27, 8.6, 18.78], [-4.69, 16.16, 19.02], [-2.95, 14.41, 19.02], [-1.27, 10.19, 20.27], [-3.6, 17.83, 20.44], [-4.04, 12.74, 20.44], [-1.27, 15.28, 20.62], [-4.69, 19.51, 21.87], [-2.95, 11.06, 21.87], [-0.36, 13.69, 22.11], [-2.18, 16.88, 22.11], [-4.71, 16.88, 24.76], [-2.96, 13.68, 24.77], [-0.42, 11.08, 24.94], [-7.25, 9.31, 25.03], [-3.84, 15.28, 26.26], [-1.51, 12.73, 26.39], [-6.16, 7.62, 26.44], [-3.81, 10.14, 26.55], [-0.41, 14.38, 27.84], [-2.16, 16.13, 27.87], [-4.79, 18.85, 28.07], [-2.88, 11.69, 28.06], [-5.44, 11.77, 6.88], [2.9, 8.61, 6.88], [0.4, 5.96, 7.16], [-8.03, 14.42, 7.16], [-6.36, 10.19, 8.37], [1.52, 7.64, 8.56], [1.03, 2.56, 8.56], [-6.36, 15.28, 8.76], [0.41, 9.31, 9.96], [-8.04, 11.07, 9.96], [-5.46, 13.68, 10.24], [2.92, 6.7, 10.24], [0.36, 6.69, 12.86], [-8.0, 13.69, 12.86], [-5.49, 11.06, 13.1], [2.95, 9.32, 13.1], [1.27, 5.09, 14.35], [-6.59, 12.74, 14.52], [-6.14, 17.83, 14.52], [-8.91, 10.19, 14.7], [-5.49, 14.41, 15.95], [2.95, 5.97, 15.95], [0.36, 8.6, 16.18], [-8.0, 11.78, 16.18], [-5.46, 11.78, 18.78], [2.91, 8.6, 18.78], [0.4, 5.97, 19.02], [-8.04, 14.41, 19.02], [-6.36, 10.19, 20.27], [1.5, 7.64, 20.44], [1.05, 2.55, 20.44], [-6.36, 15.28, 20.62], [0.4, 9.32, 21.87], [-8.04, 11.06, 21.87], [-5.46, 13.69, 22.11], [2.91, 6.69, 22.11], [0.4, 6.68, 24.71], [-7.96, 13.71, 24.76], [-5.51, 11.06, 25.04], [2.95, 9.3, 24.94], [1.28, 5.1, 26.22], [-6.6, 12.75, 26.46], [-6.15, 17.83, 26.39], [-8.95, 10.22, 26.56], [-5.5, 14.43, 27.88], [2.93, 5.99, 27.85], [0.31, 8.63, 28.0], [-8.08, 11.81, 28.09], [-0.35, 1.58, 6.88], [-2.19, 8.61, 6.88], [-4.69, 5.96, 7.16], [-2.94, 4.23, 7.16], [3.82, 10.19, 8.37], [-3.57, 7.64, 8.56], [1.03, 12.75, 8.56], [-1.27, 5.1, 8.76], [-4.69, 9.31, 9.96], [2.15, 11.07, 9.96], [-0.37, 3.49, 10.24], [-2.17, 6.7, 10.24], [-4.73, 6.69, 12.86], [-2.91, 3.5, 12.86], [-0.4, 0.87, 13.1], [-2.15, 9.32, 13.1], [-3.82, 5.09, 14.35], [-1.5, 2.55, 14.52], [-1.05, 7.64, 14.52], [1.27, 10.19, 14.7], [-0.4, 4.22, 15.95], [-2.15, 5.97, 15.95], [-4.73, 8.6, 16.18], [2.18, 11.78, 16.18], [-0.36, 1.59, 18.78], [-2.18, 8.6, 18.78], [-4.69, 5.97, 19.02], [-2.95, 4.22, 19.02], [3.82, 10.19, 20.27], [-3.6, 7.64, 20.44], [1.05, 12.74, 20.44], [-1.27, 5.09, 20.62], [-4.69, 9.32, 21.87], [2.15, 11.06, 21.87], [-0.36, 3.5, 22.11], [-2.18, 6.69, 22.11], [-4.79, 6.66, 24.75], [-2.96, 3.51, 24.71], [-0.4, 0.88, 24.92], [-2.16, 9.31, 24.92], [-3.85, 5.08, 26.23], [-1.5, 2.56, 26.32], [-1.06, 7.62, 26.32], [1.26, 10.2, 26.5], [-0.41, 4.21, 27.78], [-2.15, 5.97, 27.78], [-4.68, 8.55, 28.07], [2.22, 11.75, 28.0], [-5.56, 12.36, 44.32], [-7.28, 14.08, 42.77], [-4.93, 14.8, 40.39], [-6.66, 16.52, 38.86], [-7.32, 14.13, 36.53], [-4.96, 14.83, 34.99], [-5.69, 12.49, 32.6], [-7.42, 14.22, 31.07], [-6.57, 16.44, 44.32], [1.89, 7.97, 42.77], [4.23, 8.69, 40.39], [2.51, 10.41, 38.86], [1.85, 8.01, 36.53], [4.2, 8.72, 34.99], [-6.69, 16.55, 32.66], [1.81, 8.09, 31.1], [-8.61, 9.3, 44.32], [-0.15, 0.84, 42.77], [-7.99, 11.74, 40.39], [0.47, 3.28, 38.86], [-0.19, 0.88, 36.53], [-8.02, 11.77, 34.99], [-8.74, 9.45, 32.57], [-0.29, 0.98, 31.03], [-0.46, 7.27, 44.32], [-2.18, 8.99, 42.77], [0.16, 9.7, 40.39], [-1.56, 11.43, 38.86], [-2.23, 9.03, 36.53], [0.12, 9.74, 34.99], [-0.58, 7.42, 32.61], [-2.31, 9.13, 31.05], [2.59, 10.32, 44.32], [0.87, 12.05, 42.77], [-1.88, 2.57, 40.39], [-3.6, 4.3, 38.86], [0.83, 12.09, 36.53], [-1.91, 2.6, 34.99], [2.47, 10.47, 32.61], [0.71, 12.18, 31.09], [0.55, 3.19, 44.32], [-1.17, 4.91, 42.77], [1.18, 5.63, 40.39], [-0.55, 7.35, 38.86], [-1.21, 4.96, 36.53], [1.14, 5.66, 34.99], [0.43, 3.31, 32.63], [-1.29, 5.04, 31.11], [-1.48, 11.34, 44.32], [-3.2, 13.07, 42.77], [-0.86, 13.78, 40.39], [-2.58, 15.5, 38.86], [-3.25, 13.11, 36.53], [-0.89, 13.81, 34.99], [-1.63, 11.47, 32.63], [-3.32, 13.24, 31.1], [-3.52, 4.21, 44.32], [-5.24, 5.93, 42.77], [-2.9, 6.65, 40.39], [-4.62, 8.37, 38.86], [-5.28, 5.98, 36.53], [-2.93, 6.68, 34.99], [-3.65, 4.35, 32.63], [-5.35, 6.07, 31.08], [-2.5, 15.42, 44.32], [-4.22, 17.14, 42.77], [-6.97, 7.67, 40.39], [-8.69, 9.39, 38.86], [-4.26, 17.18, 36.53], [-7.0, 7.7, 34.99], [-2.59, 15.56, 32.67], [-4.34, 17.22, 31.1], [-4.54, 8.29, 44.32], [-6.26, 10.01, 42.77], [-3.92, 10.72, 40.39], [-5.64, 12.45, 38.86], [-6.3, 10.05, 36.53], [-3.95, 10.75, 34.99], [-4.65, 8.44, 32.61], [-6.37, 10.13, 31.03]], "relaxed_positions_A": [[-0.35, 11.77, 6.88], [-7.28, 8.61, 6.88], [-4.69, 16.15, 7.16], [-2.94, 14.42, 7.16], [-1.27, 10.19, 8.37], [-3.57, 17.83, 8.56], [-4.06, 12.75, 8.56], [-1.27, 15.28, 8.76], [-4.69, 19.5, 9.96], [-2.95, 11.07, 9.96], [-0.37, 13.68, 10.24], [-2.17, 16.89, 10.24], [-4.73, 16.88, 12.86], [-2.91, 13.69, 12.86], [-0.4, 11.06, 13.1], [-7.24, 9.32, 13.1], [-3.82, 15.28, 14.35], [-1.5, 12.74, 14.52], [-6.14, 7.64, 14.52], [-3.82, 10.19, 14.7], [-0.4, 14.41, 15.95], [-2.15, 16.16, 15.95], [-4.73, 18.79, 16.18], [-2.91, 11.78, 16.18], [-0.36, 11.78, 18.78], [-7.27, 8.6, 18.78], [-4.69, 16.16, 19.02], [-2.95, 14.41, 19.02], [-1.27, 10.19, 20.27], [-3.6, 17.83, 20.44], [-4.04, 12.74, 20.44], [-1.27, 15.28, 20.62], [-4.69, 19.51, 21.87], [-2.95, 11.06, 21.87], [-0.36, 13.69, 22.11], [-2.18, 16.88, 22.11], [-4.71, 16.89, 24.74], [-2.95, 13.67, 24.74], [-0.42, 11.07, 24.92], [-7.25, 9.31, 25.01], [-3.83, 15.28, 26.22], [-1.51, 12.72, 26.38], [-6.16, 7.61, 26.42], [-3.8, 10.14, 26.55], [-0.41, 14.38, 27.82], [-2.16, 16.12, 27.84], [-4.77, 18.84, 28.06], [-2.89, 11.71, 28.05], [-5.44, 11.77, 6.88], [2.9, 8.61, 6.88], [0.4, 5.96, 7.16], [-8.03, 14.42, 7.16], [-6.36, 10.19, 8.37], [1.52, 7.64, 8.56], [1.03, 2.56, 8.56], [-6.36, 15.28, 8.76], [0.41, 9.31, 9.96], [-8.04, 11.07, 9.96], [-5.46, 13.68, 10.24], [2.92, 6.7, 10.24], [0.36, 6.69, 12.86], [-8.0, 13.69, 12.86], [-5.49, 11.06, 13.1], [2.95, 9.32, 13.1], [1.27, 5.09, 14.35], [-6.59, 12.74, 14.52], [-6.14, 17.83, 14.52], [-8.91, 10.19, 14.7], [-5.49, 14.41, 15.95], [2.95, 5.97, 15.95], [0.36, 8.6, 16.18], [-8.0, 11.78, 16.18], [-5.46, 11.78, 18.78], [2.91, 8.6, 18.78], [0.4, 5.97, 19.02], [-8.04, 14.41, 19.02], [-6.36, 10.19, 20.27], [1.5, 7.64, 20.44], [1.05, 2.55, 20.44], [-6.36, 15.28, 20.62], [0.4, 9.32, 21.87], [-8.04, 11.06, 21.87], [-5.46, 13.69, 22.11], [2.91, 6.69, 22.11], [0.4, 6.69, 24.68], [-7.95, 13.7, 24.73], [-5.51, 11.05, 25.01], [2.95, 9.31, 24.93], [1.28, 5.1, 26.19], [-6.59, 12.75, 26.43], [-6.14, 17.83, 26.38], [-8.94, 10.23, 26.56], [-5.5, 14.44, 27.85], [2.93, 5.99, 27.82], [0.31, 8.61, 27.99], [-8.07, 11.83, 28.07], [-0.35, 1.58, 6.88], [-2.19, 8.61, 6.88], [-4.69, 5.96, 7.16], [-2.94, 4.23, 7.16], [3.82, 10.19, 8.37], [-3.57, 7.64, 8.56], [1.03, 12.75, 8.56], [-1.27, 5.1, 8.76], [-4.69, 9.31, 9.96], [2.15, 11.07, 9.96], [-0.37, 3.49, 10.24], [-2.17, 6.7, 10.24], [-4.73, 6.69, 12.86], [-2.91, 3.5, 12.86], [-0.4, 0.87, 13.1], [-2.15, 9.32, 13.1], [-3.82, 5.09, 14.35], [-1.5, 2.55, 14.52], [-1.05, 7.64, 14.52], [1.27, 10.19, 14.7], [-0.4, 4.22, 15.95], [-2.15, 5.97, 15.95], [-4.73, 8.6, 16.18], [2.18, 11.78, 16.18], [-0.36, 1.59, 18.78], [-2.18, 8.6, 18.78], [-4.69, 5.97, 19.02], [-2.95, 4.22, 19.02], [3.82, 10.19, 20.27], [-3.6, 7.64, 20.44], [1.05, 12.74, 20.44], [-1.27, 5.09, 20.62], [-4.69, 9.32, 21.87], [2.15, 11.06, 21.87], [-0.36, 3.5, 22.11], [-2.18, 6.69, 22.11], [-4.8, 6.66, 24.72], [-2.96, 3.49, 24.68], [-0.4, 0.87, 24.91], [-2.16, 9.31, 24.9], [-3.85, 5.08, 26.18], [-1.5, 2.55, 26.31], [-1.06, 7.63, 26.3], [1.26, 10.19, 26.51], [-0.41, 4.22, 27.75], [-2.16, 5.97, 27.75], [-4.67, 8.53, 28.05], [2.21, 11.77, 27.99], [-5.55, 12.37, 44.35], [-7.27, 14.09, 42.81], [-4.93, 14.8, 40.42], [-6.65, 16.53, 38.89], [-7.31, 14.13, 36.56], [-4.96, 14.83, 35.02], [-5.7, 12.49, 32.62], [-7.44, 14.22, 31.1], [-6.57, 16.44, 44.35], [1.89, 7.98, 42.81], [4.24, 8.69, 40.42], [2.51, 10.41, 38.89], [1.85, 8.02, 36.56], [4.2, 8.72, 35.02], [-6.7, 16.54, 32.69], [1.82, 8.1, 31.13], [-8.6, 9.31, 44.35], [-0.14, 0.84, 42.81], [-7.98, 11.75, 40.42], [0.48, 3.28, 38.89], [-0.19, 0.89, 36.56], [-8.01, 11.77, 35.02], [-8.75, 9.44, 32.59], [-0.29, 0.99, 31.06], [-0.46, 7.27, 44.35], [-2.18, 8.99, 42.81], [0.16, 9.71, 40.42], [-1.56, 11.43, 38.89], [-2.22, 9.04, 36.56], [0.13, 9.74, 35.02], [-0.58, 7.43, 32.65], [-2.31, 9.13, 31.07], [2.6, 10.33, 44.35], [0.88, 12.05, 42.81], [-1.87, 2.58, 40.42], [-3.59, 4.3, 38.89], [0.83, 12.09, 36.56], [-1.91, 2.61, 35.02], [2.47, 10.48, 32.65], [0.7, 12.17, 31.14], [0.56, 3.2, 44.35], [-1.16, 4.92, 42.81], [1.18, 5.63, 40.42], [-0.54, 7.36, 38.89], [-1.2, 4.96, 36.56], [1.15, 5.66, 35.02], [0.43, 3.29, 32.67], [-1.29, 5.03, 31.16], [-1.48, 11.35, 44.35], [-3.2, 13.07, 42.81], [-0.86, 13.78, 40.42], [-2.58, 15.51, 38.89], [-3.24, 13.11, 36.56], [-0.89, 13.81, 35.02], [-1.65, 11.46, 32.67], [-3.31, 13.25, 31.14], [-3.51, 4.21, 44.35], [-5.23, 5.94, 42.81], [-2.89, 6.65, 40.42], [-4.61, 8.38, 38.89], [-5.28, 5.98, 36.56], [-2.92, 6.68, 35.02], [-3.66, 4.34, 32.67], [-5.35, 6.09, 31.11], [-2.5, 15.42, 44.35], [-4.21, 17.14, 42.81], [-6.96, 7.67, 40.42], [-8.69, 9.39, 38.89], [-4.26, 17.19, 36.56], [-7.0, 7.71, 35.02], [-2.59, 15.57, 32.7], [-4.35, 17.21, 31.13], [-4.53, 8.29, 44.35], [-6.25, 10.01, 42.81], [-3.91, 10.73, 40.42], [-5.63, 12.45, 38.89], [-6.29, 10.06, 36.56], [-3.94, 10.76, 35.02], [-4.65, 8.44, 32.65], [-6.37, 10.13, 31.06]], "largest_force_eV_per_A": 0.024}, "notes_on_the_results": {"warnings": ["Sb has few states at its Fermi level, which its faces, strain or doping can therefore move, and it's calculated without spin–orbit coupling."]}, "run_times": ["structure search with the learned potential PET-MAD and D3 (224 atoms): 525 s on 16 vCPUs (AMD EPYC).", "r²SCAN+rVV10 potentials and edges of a bulk crystal in our DFT code (24 atoms): 32 s on 16 vCPUs (Intel Xeon).", "HSE06 band edges of a bulk crystal in our DFT code (24 atoms): 33 s on 60 vCPUs (Intel Xeon).", "r²SCAN+rVV10 relaxation of a slab in our DFT code, 3 runs (80 to 224 atoms): 55 to 1,111 s each on 16 vCPUs (AMD EPYC).", "r²SCAN+rVV10 single point of a slab in our DFT code, 2 runs (144 to 224 atoms): 174 to 663 s each on 60 vCPUs (AMD EPYC).", "r²SCAN+rVV10 single point of a slab in our DFT code (80 atoms): 129 s on 16 vCPUs (AMD EPYC)."]}